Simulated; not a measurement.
{"film": "amorphous Ga–Zn oxide (Ga:Zn = 1:5)", "defect": "an added H₂ molecule", "series": "H₂ molecules in amorphous Ga–Zn oxide (Ga:Zn = 1:5), from site to site", "method": "Plane-wave PAW DFT in our DFT code, at the one k-point (¼, ¼, ¼) and at the film's own fixed lattice. r²SCAN found the structures, with the middle of a smooth cutoff at 330 eV in the searches and then at 540 eV. HSE06, DD-PBE0 and HISS are single points at those structures, at 510 eV. DD-PBE0 has 1/ε∞ = 0.288 of exact exchange, by the film's calculated ε∞, and HISS is a double range-separated hybrid. An even number of electrons was relaxed without spin, and then tested for a lower magnetic state in r²SCAN, but in the hybrids only at saddles with a narrow gap. \"HSE06, relaxed\" is no single point, but has each structure converged again in HSE06. At each charge DFT relaxed starting structures about the site, and for a full shell that stayed there a learned potential proposed more. The lowest form at the site was taken, which needn't be the lowest in the cell. Where hops were searched, it then settled, step by step, into any lower minimum that it reaches with its electrons kept, either over less than 0.2 eV or, if that minimum is no hop away, by a way no higher than its lowest hop. Values are for the settled form unless they say otherwise. Only intact H₂ was searched, and a split pair may lie lower. Its turning is treated as a harmonic vibration, which is crude in a wide void. A hop moves an O or H by over 1.5 Å to another site, or changes what an H is bonded to. It keeps any trapped electrons at every minimum and saddle on its way, and in r²SCAN has a barrier back of at least 0.15 eV. Its barrier is r²SCAN's highest saddle over the start, with no zero-point energy or correction for images. Where it has several, those within 0.1 eV of that one were tested too, and some lower ones, as where its prefactor is large. Its rate adds the waiting time over any of them that lengthens the wait by a quarter or more in some method. An untested one may still be the slowest. A rate is along that one way, and counts no time in any minimum but the start. A hop's end may fall further. A single hop may be undone, so these aren't the activation energies of diffusion. Climbing-image nudged elastic bands (NEBs) ran towards the likeliest neighbouring minima. A saddle was sought at each hump, and any that converged was relaxed down both sides, until saddles, or NEBs with no hump, joined the two ends, or a few rounds had run. The lowest hops found are given, with each sort of end in turn. Rates are from harmonic transition-state theory with quantum modes and no thermal expansion, times Skodje and Truhlar's tunnelling factor for a parabolic barrier. A prefactor is one saddle's rate divided by exp(−barrier/kT), so it includes the zero-point energy, which the barrier leaves out. Every method's rate has r²SCAN's prefactor, in which any other mode within 15 cm⁻¹ of zero counts as 15. The modes are the whole cell's, at the lower cutoff. Structures and charges are r²SCAN's. In, Ga and Zn count as bonded to O within 2.65, 2.35 and 2.5 Å, and to H within 2.45, 2.2 and 2.25. A bond to O is broken or made if it passes that by 0.15 Å on both sides. Coordinates are in Å from the O, the vacant site, the H or the middle of two H.", "film's_making": "The film is modelled by 7 cubic, periodic and stoichiometric cells of 150 atoms, with no surface and no hydrogen of their own. A learned potential cooled each from a melt, at 30 K/ps from 1,900 to 700 K, at no pressure. Most compositions were cooled more slowly, but those like this one then tend to crystallise. 1 more of this film's cells was dropped for beginning to crystallise. r²SCAN relaxed the cells to zero pressure, though a cube keeps a shear stress of about 1 GPa, and aged them: it put a vacancy (neutral, and +2) or a proton at each O, or a hydride beside each metal atom, relaxed, undid that and relaxed again, and kept any form that was over 0.04 eV lower with no O–O or metal–metal bond. A wider search can still find lower ones. A sputtered or ALD film isn't made so, and its structure may differ.", "known_errors": "At 34 sites r²SCAN's search was repeated with twice the effort and another seed. Of their 50 lowest barriers, 37 stayed within 0.05 eV. The rest moved by a median of 24%, and three several-fold, mostly as the defect began in another form. At the full cutoff and with opposite finite differences, 12 hops' r²SCAN prefactors moved by 0.08 of a decade (root mean square; 20%), but the harmonic approximation itself wasn't tested. Converged again in cells eight times as large, in r²SCAN at the lower cutoff, 61 barriers moved by 0.10 eV (root mean square; 12% of their mean), and most where the defect rearranges the film widely. Nine more had saddles whose filled level lay over r²SCAN's conduction edge or within 0.3 eV of it, and at least four of those ionised. Even with their electrons kept at the defect, the nine fell by 25% on average (17% in HSE06 at those structures), and two by over 75%. At the same structures, 31 r²SCAN barriers differed in VASP by 0.05 eV (root mean square; 6%). Against the RPA at the same structures, 36 barriers of defects with H were on average 12% lower in r²SCAN, and 7 to 8% in HSE06 and DD-PBE0, while HISS's scattered by 12%. For 24 of bare vacancies, the root mean square difference was 5% in HSE06 and DD-PBE0, 10% in r²SCAN and 14% in HISS.", "lab_check": "We found no measured barrier or rate that is known to be this defect's, so these values are unchecked. Models of films' anneals and transistors' drift that were built on like calculations have missed their tests against measurements.", "cell": {"atoms": "Ga12 Zn60 O78", "side_Å": 12.34, "film's_density_g/cm³": 5.27}, "site": "cell 5, site 83, an O that was chosen beside its cell's widest void", "charges": [{"charge": "0", "start": {"hydrogen_is": "H₂", "hydrogen": [{"nearest_O_Å": 2.097, "other_H_Å": 0.756, "Bader_charge_e": 0.08}, {"nearest_O_Å": 2.722, "its_metals": "Zn at 2.23 Å (4 O)", "other_H_Å": 0.756, "Bader_charge_e": -0.1}]}, "search": "33 relaxations at neighbouring places, 42 NEBs and 48 saddles", "hops": [{"hop": "from H₂ to one H on metal and a hydroxyl", "saddles_on_the_way": 1, "H_moves_Å": [0.83, 0.37], "film's_change": {"furthest_move": "Zn by 0.62 Å", "move_over_0.5_Å": "1 Zn", "bonds_made": "1 Zn–O"}, "saddle": {"its_unstable_mode_moves_most": "H", "hydrogen": [{"nearest_O_Å": 1.278, "next_O_Å": 2.72, "between_those_O_Å": 3.02, "nearest_O's_metals": "Ga at 1.89 Å (4 O), Zn at 2.01 Å (3 O), Zn at 2.07 Å (4 O)", "other_H_Å": 0.973, "Bader_charge_e": 0.4}, {"nearest_O_Å": 2.248, "its_metals": "Zn at 1.82 Å (4 O)", "other_H_Å": 0.973, "Bader_charge_e": -0.4}], "atoms_within_3.5_Å_of_the_moving_H_xyz": "H 0.00 0.00 0.00; H -0.66 0.64 0.32; O 0.95 -0.74 -0.43; Zn -2.38 0.16 0.66; Zn 1.39 0.33 -2.06; Ga 1.90 -1.34 1.09; O -0.31 1.06 -2.49; Zn 0.28 -2.58 -1.10; O -1.69 -1.11 2.07; Zn -1.66 -0.40 -2.56; O -3.00 0.49 -1.30; Zn -0.97 2.51 1.93; O 2.31 -0.10 2.38; O -0.54 -1.95 -2.66; Zn -0.13 2.95 -1.61; O 0.94 -2.68 1.89; O 1.01 2.94 1.46", "imaginary_wavenumber_cm⁻¹": 723}, "end": {"hydrogen_is": "one H on metal and a hydroxyl", "hydrogen": [{"nearest_O_Å": 0.989, "next_O_Å": 2.74, "between_those_O_Å": 3.01, "nearest_O's_metals": "Ga at 1.94 Å (4 O), Zn at 2.10 Å (3 O), Zn at 2.20 Å (4 O)", "other_H_Å": 1.67, "Bader_charge_e": 0.58}, {"nearest_O_Å": 2.645, "its_metals": "Zn at 1.75 Å (4 O), Zn at 1.80 Å (4 O)", "other_H_Å": 1.67, "Bader_charge_e": -0.47}]}, "end_over_the_start_eV": {"r²SCAN": -0.04, "HSE06": -0.09, "DD-PBE0": -0.09, "HISS": -0.02, "HSE06, relaxed": -0.1}, "barrier_eV": {"r²SCAN": 0.26, "HSE06": 0.27, "DD-PBE0": 0.3, "HISS": 0.41, "HSE06, relaxed": 0.27}, "barrier's_range_across_methods": {"eV": 0.15, "percent_of_their_mean": 49}, "repeats": [{"method": "Exact exchange with RPA correlation in our DFT code, on r²SCAN's orbitals, with a screening cutoff of 200 eV and at the same k-point and structures. The program warns of so coarse a mesh, but in one InGaZnO₄ cell a 2×2×2 one moved a level and two barriers by under 0.01 eV (about 1% of a barrier).", "barrier_eV": 0.46}], "zero-point_change_eV": -0.06, "rates": {"100 °C": {"prefactor_THz": 35.0, "log10_of_the_rate_per_second": {"r²SCAN": 10.0, "HSE06": 9.9, "DD-PBE0": 9.5, "HISS": 8.0, "HSE06, relaxed": 9.9}, "range_in_decades": 2.0, "H's_rate_over_D's": 2.7}, "250 °C": {"prefactor_THz": 16.0, "log10_of_the_rate_per_second": {"r²SCAN": 10.7, "HSE06": 10.6, "DD-PBE0": 10.3, "HISS": 9.3, "HSE06, relaxed": 10.6}, "range_in_decades": 1.4, "H's_rate_over_D's": 2.3}, "400 °C": {"prefactor_THz": 9.6, "log10_of_the_rate_per_second": {"r²SCAN": 11.0, "HSE06": 10.9, "DD-PBE0": 10.7, "HISS": 9.9, "HSE06, relaxed": 10.9}, "range_in_decades": 1.1, "H's_rate_over_D's": 2.1}}}, {"hop": "from H₂ to one H on metal and a hydroxyl", "saddles_on_the_way": 1, "H_moves_Å": [0.9, 1.87], "film's_change": {"furthest_move": "Zn by 0.81 Å", "move_over_0.5_Å": "1 Zn", "bonds_broken": "1 Zn–O", "bonds_made": "2 Zn–O"}, "saddle": {"its_unstable_mode_moves_most": "H", "hydrogen": [{"nearest_O_Å": 2.268, "its_metals": "Zn at 1.84 Å (4 O)", "other_H_Å": 0.973, "Bader_charge_e": -0.4}, {"nearest_O_Å": 1.3, "next_O_Å": 2.45, "between_those_O_Å": 2.84, "nearest_O's_metals": "Zn at 1.95 Å (4 O), Zn at 1.96 Å (4 O), Zn at 2.01 Å (4 O)", "other_H_Å": 0.973, "Bader_charge_e": 0.39}], "atoms_within_3.5_Å_of_the_moving_H_xyz": "H 0.00 0.00 0.00; H -0.12 -0.06 0.96; O 0.27 -0.05 -1.27; Zn 2.16 -0.39 -0.87; Zn -1.05 -1.54 -1.56; Zn -1.68 -0.82 1.59; O -2.37 -0.52 -0.35; O -1.23 2.31 -0.17; O 1.96 -1.86 0.34; Zn 0.66 2.61 -0.52; Ga -2.42 1.21 -1.03; O 2.39 1.78 -0.36; Zn -0.08 0.91 -2.94; Zn -0.28 1.52 2.92", "imaginary_wavenumber_cm⁻¹": 879}, "end": {"hydrogen_is": "one H on metal and a hydroxyl", "hydrogen": [{"nearest_O_Å": 2.657, "its_metals": "Zn at 1.70 Å (4 O), Zn at 1.77 Å (4 O)", "other_H_Å": 2.194, "Bader_charge_e": -0.44}, {"nearest_O_Å": 0.976, "next_O_Å": 2.14, "between_those_O_Å": 2.94, "nearest_O's_metals": "Zn at 1.99 Å (4 O), Zn at 2.02 Å (4 O), Zn at 2.08 Å (4 O)", "other_H_Å": 2.194, "Bader_charge_e": 0.59}]}, "end_over_the_start_eV": {"r²SCAN": -0.23, "HSE06": -0.3, "DD-PBE0": -0.31, "HISS": -0.26, "HSE06, relaxed": -0.3}, "barrier_eV": {"r²SCAN": 0.43, "HSE06": 0.45, "DD-PBE0": 0.47, "HISS": 0.59, "HSE06, relaxed": 0.45}, "barrier's_range_across_methods": {"eV": 0.16, "percent_of_their_mean": 34}, "zero-point_change_eV": -0.07, "rates": {"100 °C": {"prefactor_THz": 22.0, "log10_of_the_rate_per_second": {"r²SCAN": 7.5, "HSE06": 7.3, "DD-PBE0": 7.0, "HISS": 5.4, "HSE06, relaxed": 7.3}, "range_in_decades": 2.2, "H's_rate_over_D's": 3.1}, "250 °C": {"prefactor_THz": 8.4, "log10_of_the_rate_per_second": {"r²SCAN": 8.8, "HSE06": 8.6, "DD-PBE0": 8.4, "HISS": 7.2, "HSE06, relaxed": 8.6}, "range_in_decades": 1.5, "H's_rate_over_D's": 2.5}, "400 °C": {"prefactor_THz": 4.9, "log10_of_the_rate_per_second": {"r²SCAN": 9.5, "HSE06": 9.3, "DD-PBE0": 9.1, "HISS": 8.3, "HSE06, relaxed": 9.3}, "range_in_decades": 1.2, "H's_rate_over_D's": 2.2}}}, {"hop": "H₂ moves to another place", "saddles_on_the_way": 1, "H_moves_Å": [2.93, 3.89], "film's_change": {"furthest_move": "Zn by 0.58 Å", "move_over_0.5_Å": "1 Zn", "bonds_broken": "1 Zn–O", "bonds_made": "1 Zn–O"}, "saddle": {"its_unstable_mode_moves_most": "H", "hydrogen": [{"nearest_O_Å": 2.003, "other_H_Å": 0.744, "Bader_charge_e": 0.01}, {"nearest_O_Å": 2.154, "other_H_Å": 0.744, "Bader_charge_e": -0.04}], "atoms_within_3.5_Å_of_the_moving_H_xyz": "H 0.00 0.00 0.00; H -0.31 -0.62 0.27; O 0.27 1.78 -1.18; Ga 0.90 2.10 0.48; O -0.44 1.58 1.70; Zn -0.14 -1.41 -1.94; O -0.45 -2.51 -0.38; Zn -1.57 1.51 -1.46; Zn 0.11 0.11 2.88; O -1.75 -0.40 -2.27; O 2.55 1.30 0.64; O 0.74 -1.63 2.52; Ga 0.39 -2.89 1.20; O 1.36 -0.64 -2.87; Zn 1.39 1.30 -2.65; Zn -2.43 1.16 2.22", "imaginary_wavenumber_cm⁻¹": 290}, "end": {"hydrogen_is": "H₂", "hydrogen": [{"nearest_O_Å": 2.25, "other_H_Å": 0.747, "Bader_charge_e": -0.06}, {"nearest_O_Å": 2.149, "other_H_Å": 0.747, "Bader_charge_e": 0.03}]}, "end_over_the_start_eV": {"r²SCAN": 0.19, "HSE06": 0.2, "DD-PBE0": 0.21, "HISS": 0.25, "HSE06, relaxed": 0.2}, "barrier's_range_across_methods": {"eV": 0.04, "percent_of_their_mean": 7}, "zero-point_change_eV": 0.0, "rates": {"100 °C": {"prefactor_THz": 10.0, "log10_of_the_rate_per_second": {"r²SCAN": 5.7, "HSE06": 5.8, "DD-PBE0": 5.7, "HISS": 5.3, "HSE06, relaxed": 5.8}, "range_in_decades": 0.5, "H's_rate_over_D's": 1.3}, "250 °C": {"prefactor_THz": 11.0, "log10_of_the_rate_per_second": {"r²SCAN": 7.9, "HSE06": 7.9, "DD-PBE0": 7.8, "HISS": 7.5, "HSE06, relaxed": 7.9}, "range_in_decades": 0.4, "H's_rate_over_D's": 1.3}, "400 °C": {"prefactor_THz": 12.0, "log10_of_the_rate_per_second": {"r²SCAN": 9.0, "HSE06": 9.1, "DD-PBE0": 9.0, "HISS": 8.8, "HSE06, relaxed": 9.1}, "range_in_decades": 0.3, "H's_rate_over_D's": 1.3}}}]}], "note_on_the_runs": "A run of rough relaxations has up to four, with the time of all and the steps of the longest.", "run_times": ["rough r²SCAN relaxations of a search, in our DFT code, 9 runs (152 atoms): 87 to 769 s each on 4 vCPUs (AMD EPYC, Intel Xeon).", "rough r²SCAN bands, with their saddles and descents, in our DFT code, 34 runs (152 atoms): 151 to 3,645 s each on 4 vCPUs (AMD EPYC, Intel Xeon).", "rough r²SCAN bands, with their saddles and descents, in our DFT code, 8 runs (152 atoms): 240 to 1,128 s each on 8 vCPUs (AMD EPYC, Intel Xeon).", "r²SCAN saddle search and single point, in our DFT code, 3 runs (152 atoms): 179 to 194 s each on 8 vCPUs (AMD EPYC).", "single points in HSE06, DD-PBE0, HISS, with the search for lower states, in our DFT code, 6 runs (152 atoms): 37 to 57 s each on one H100.", "HSE06 saddle search and single point, in our DFT code, 3 runs (152 atoms): 23 to 27 s each on one H100.", "r²SCAN relaxation and single point, in our DFT code, 3 runs (152 atoms): 179 to 477 s each on 8 vCPUs (AMD EPYC, Intel Xeon).", "HSE06 relaxation and single point, in our DFT code, 3 runs (152 atoms): 27 to 29 s each on one H100.", "the whole cell's rough r²SCAN force constants, by finite differences, in our DFT code, 4 runs (152 atoms): 142 to 170 s each on one H100.", "single point with r²SCAN, then the RPA, in our DFT code, 2 runs (152 atoms): 70 to 71 s each on one H100."]}